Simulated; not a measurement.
{"material": "P6₃/mmc Ti₂InN(10-10) on I4₁/amd ZrSiO₄(110)", "family": "metals on semiconductors and insulators", "design": {"substrate": "ZrSiO4", "film": "Ti2InN", "fit": 1}, "method": "One abrupt interface between two stoichiometric slabs in vacuum, at 0 K, with the film strained to the substrate. Indices are on the axes of each space group's standard setting. Each crystal was relaxed beforehand in r²SCAN+rVV10 in VASP. The learned potential PET-MAD ranked its faces and endings, and with D3 chose the arrangement, and but for magnetic metals and some other magnets set the film's thinning and inner displacements and each slab's far face, which DFT holds as they are. r²SCAN+rVV10 in our DFT code (PAW, 480 eV, dipole correction) relaxed up to 6 Å on each side of the interface, and the same atoms of each slab alone, for up to three pairs of endings. The values are those of the pair with the highest work of separation less the cost of its two cuts, which is the potential's less what the bare slabs gain in DFT. Band edges are those of the unstrained bulk crystals in HSE06, plus any spin–orbit shift from r²SCAN in VASP, lined up by the atoms' potentials in each slab's middle, and followed to the interface along any field there.", "check_against_measurements": {"summary": "The barriers were compared with published measurements on 249 pairs, whatever face was measured and with a pair's two barriers related by its measured gap, and were 0.45 eV off for electrons and 0.53 for holes (root mean square), with the largest misses on wide gaps. Their differences between two substrates under one metal beat predicting none, though for electrons only narrowly without the gaps of over 5 eV, but those between two metals on one substrate didn't: they were 0.44 eV off against 0.38, though 70% of those measured at 0.2 eV or more had the right sign. The works were compared with those of 62 pairs, mostly from liquid drops on ceramics or glass and then raised by 28% (the median by which the solid metals' calculated surface energies exceed their liquids' measured surface tensions), and were 0.76 J/m² too high on average, most of all on nitrides, SiC and diamond, and their differences were worse than predicting none (1.04 against 0.54 J/m²). The dipole is unchecked. Where two metals' barriers were calculated to differ by 0.65 eV or more, the measured difference was typically a third of that, so a ranking of metals is the calculation's, and may not hold in real contacts. The 25 electron barriers that were calculated at 0.6 eV or less, with 1.5 eV or more for holes, were 0.5 eV too low on average. About a fifth of the library was added after this comparison: most of its magnets, ordered alloys and semimetals, every crystal of over 24 atoms, and those with Pr, Nd or a noble gas. Eleven electron barriers with those metals, seven of them Cr's, were then 0.77 eV off, or 0.43 without Cr on BN, which was 2.2 eV too low. Three more were stopped unfinished.", "properties": {"electron barrier": {"bar": "missed, with an error in a change of substrate of 0.63 eV, against a bar of 0.40 and 1.31 for predicting no change", "least_change_taken_as_resolved": "0.65 eV"}, "hole barrier": {"bar": "missed, with an error in a change of substrate of 0.80 eV, against a bar of 0.40 and 1.71 for predicting no change", "least_change_taken_as_resolved": "0.8 eV"}}, "failed": {"a barrier's change between two metals on one substrate": "an error of 0.44 eV, against a bar of 0.40 and 0.38 for predicting no change", "work of separation": "an error in a change of 1.04 J/m², against a bar of 0.45 and 0.54 for predicting no change"}}, "known_limit": "Against measurements of liquid metals on crystals with a gap, this method's works of separation did worse than predicting no change. They are those of ideal, clean faces, and can be many times the measured ones, above all on diamond, SiC and nitrides.", "warnings": ["Nothing tests how far the two crystals would react in time, or whether this interface could be grown. Other faces, endings or oxygen contents can give very different values."], "substrate": {"formula": "ZrSiO4", "space_group": "I4_1/amd", "lattice_lengths_A": [6.605, 6.605, 5.99], "face": "(110)", "cells_in_the_ending": 1, "outer_planes_before_relaxing": "O₂, ZrSi at 0.9 Å, O₂ at 1.7 Å, O₂ at 2.3 Å", "on_the_relaxed_bare_face": "each element's outermost atom lies at a depth of 0.0 Å for O, 0.8 Å for Si and 1.0 Å for Zr", "hse06_gap_eV": 6.49, "r2scan_rvv10_gap_without_spin_orbit_coupling_eV": 5.27, "spin_orbit_coupling_included": true, "bare_ionisation_energy_eV": 9.27, "bare_electron_affinity_eV": 2.78}, "film": {"formula": "Ti2InN", "space_group": "P6_3/mmc", "lattice_lengths_A": [3.065, 3.065, 13.999], "face": "(10-10)", "cells_in_the_ending": 1, "outer_planes_before_relaxing": "In, Ti₂ at 0.9 Å, N₂ at 1.8 Å, Ti₂In at 2.7 Å", "on_the_relaxed_bare_face": "each element's outermost atom lies at a depth of 0.0 Å for In, 1.2 Å for Ti and 1.8 Å for N", "note": "The lattice lengths are the unstrained crystal's, and the bare levels the strained film's.", "bare_work_function_eV": 3.95}, "fit": "2 cells of Ti₂InN(10-10) on 3 of ZrSiO₄(110), with [1-210] along [001], in 83.9 Å² and 224 atoms; the film is strained by +0.1% and −2.3% in the plane and +1.2% along its normal", "values": {"electron_barrier_eV": 1.35, "hole_barrier_eV": 5.14, "work_of_separation_J_per_m2": 0.84, "shortest_distance_across_A": 1.99, "interface_dipole_eV": -0.17}, "standard_errors": {}, "definitions": {"electron_barrier_eV": "The substrate's conduction edge less the Fermi level.", "hole_barrier_eV": "The Fermi level less the substrate's valence edge.", "work_of_separation_J_per_m2": "The energy to part the interface into two relaxed slabs, with the film still strained.", "shortest_distance_across_A": "The shortest distance between an atom of the substrate and one of the film.", "interface_dipole_eV": "How far joining raises the film's levels against the substrate's, from where a common vacuum level puts them."}, "search": ["the learned potential PET-MAD, with D3's dispersion, relaxed 32 placings, and has a work of separation of 1.22 J/m² for this one", "ZrSiO₄ ends, before relaxing and in one cell of its face, in O₂, ZrSi at 0.9 Å, O₂ at 1.7 Å, O₂ at 2.3 Å", "Ti₂InN ends, before relaxing and in one cell of its face, in In, Ti₂ at 0.9 Å, N₂ at 1.8 Å, Ti₂In at 2.7 Å"], "other_endings": [], "bonding": "shortest distance across 1.99 Å (Ti–O, the film's atom first); contacts within 1.17 times their covalent radii and 0.7 Å of both atoms' shortest: Ti–O 4.8 per nm² at 1.99–2.13 Å, In–Zr 2.4 per nm² at 3.18–3.19 Å", "structure": {"cell_A": [[3.233, 5.042, 0.0], [-13.412, 5.042, 0.0], [0.0, 0.0, 48.0]], "symbols": "O O Zr Si O O O O Zr Si O O O O Zr Si O O O O Zr Si O O O O Zr Si O O O O Zr Si O O O O Zr Si O O O O Zr Si O O O O Zr Si O O O O Zr Si O O O O Zr Si O O O O Zr Si O O O O Zr Si O O O O Zr Si O O O O Zr Si O O O O Zr Si O O O O Zr Si O O O O Zr Si O O O O Zr Si O O O O Zr Si O O O O Zr Si O O O O Zr Si O O O O Zr Si O O O O Zr Si O O In Ti Ti N N Ti Ti In Ti Ti In N N Ti Ti In Ti Ti In N N Ti Ti In Ti Ti In N N Ti Ti In Ti Ti In N N Ti Ti In In Ti Ti N N Ti Ti In Ti Ti In N N Ti Ti In Ti Ti In N N Ti Ti In Ti Ti In N N Ti Ti In Ti Ti In N N Ti Ti In", "substrate_atoms": 144, "positions_from_the_learned_potential_A": [[-3.67, 6.14, 7.17], [-8.81, 8.98, 7.16], [-10.64, 5.04, 8.2], [-9.02, 7.56, 7.96], [-4.83, 7.28, 8.9], [-7.68, 7.86, 8.92], [-6.54, 5.46, 9.6], [-9.19, 4.63, 9.61], [-6.25, 7.56, 10.43], [-0.0, 0.0, 10.46], [-8.0, 6.4, 11.32], [-7.72, 3.68, 11.31], [-7.27, 8.72, 11.91], [-5.23, 6.41, 11.91], [-9.02, 7.56, 12.78], [-10.64, 5.04, 12.78], [-11.94, 4.6, 13.64], [-3.79, 5.48, 13.64], [-4.94, 8.0, 14.25], [-7.55, 7.12, 14.25], [-13.41, 5.04, 15.11], [-6.25, 7.56, 15.11], [-9.63, 3.89, 15.98], [-6.1, 6.2, 15.98], [-3.33, 6.2, 16.59], [-9.17, 8.93, 16.59], [-5.09, 5.04, 17.45], [-9.02, 7.56, 17.45], [-4.78, 7.12, 18.31], [-7.72, 8.0, 18.31], [-6.56, 5.48, 18.92], [-9.17, 4.6, 18.92], [-6.25, 7.56, 19.78], [-13.41, 5.04, 19.78], [-7.99, 6.4, 20.68], [-7.74, 3.69, 20.68], [-7.24, 8.72, 21.28], [-5.25, 6.4, 21.28], [-8.96, 7.57, 22.1], [-10.61, 5.05, 22.11], [-11.92, 4.65, 22.99], [-3.82, 5.44, 23.0], [-4.91, 7.86, 23.7], [-7.59, 7.27, 23.7], [-7.87, 5.04, 24.39], [-6.25, 7.56, 24.66], [-9.26, 3.93, 25.49], [-6.47, 6.14, 25.48], [-9.22, 6.14, 7.17], [-0.95, 3.94, 7.16], [0.46, 5.04, 8.2], [-1.16, 2.52, 7.96], [-10.37, 7.28, 8.9], [0.18, 2.82, 8.92], [-12.09, 5.46, 9.6], [1.9, 4.63, 9.61], [1.62, 2.52, 10.43], [-2.32, 5.04, 10.46], [-0.14, 1.36, 11.32], [-10.04, 8.72, 11.31], [0.6, 3.68, 11.91], [-10.78, 6.41, 11.91], [-1.16, 2.52, 12.78], [0.46, 5.04, 12.78], [-0.85, 4.6, 13.64], [-9.33, 5.48, 13.64], [-10.49, 8.0, 14.25], [0.31, 2.08, 14.25], [-2.32, 5.04, 15.11], [1.62, 2.52, 15.11], [1.47, 3.89, 15.98], [-11.65, 6.2, 15.98], [-8.88, 6.2, 16.59], [-1.3, 3.89, 16.59], [-10.64, 5.04, 17.45], [-1.16, 2.52, 17.45], [-10.33, 7.12, 18.31], [0.15, 2.96, 18.31], [-12.11, 5.48, 18.92], [1.93, 4.6, 18.92], [1.62, 2.52, 19.78], [-2.32, 5.04, 19.78], [-0.15, 1.35, 20.69], [-10.04, 8.73, 20.68], [0.59, 3.67, 21.32], [-10.75, 6.41, 21.26], [-1.16, 2.52, 22.14], [0.46, 5.04, 22.16], [-0.82, 4.62, 23.08], [-9.31, 5.48, 23.0], [-10.44, 7.9, 23.56], [0.33, 2.1, 23.67], [-10.17, 10.02, 24.4], [-11.69, 7.4, 24.47], [1.89, 3.64, 25.47], [-11.73, 6.04, 25.4], [-1.35, 1.09, 7.17], [-6.5, 3.94, 7.16], [-5.09, 5.04, 8.2], [-3.47, 7.56, 7.96], [-2.51, 2.24, 8.9], [-5.36, 2.82, 8.92], [-0.99, 5.46, 9.6], [-3.65, 4.63, 9.61], [-3.93, 2.52, 10.43], [-7.87, 5.04, 10.46], [-2.45, 6.4, 11.32], [-2.18, 3.68, 11.31], [-4.95, 3.68, 11.91], [-2.91, 1.36, 11.91], [-3.47, 7.56, 12.78], [-5.09, 5.04, 12.78], [-6.39, 4.6, 13.64], [1.76, 5.48, 13.64], [-2.63, 2.96, 14.25], [-5.24, 2.08, 14.25], [-7.86, 5.04, 15.11], [-3.93, 2.52, 15.11], [-4.08, 3.89, 15.98], [-0.55, 6.2, 15.98], [-1.01, 1.15, 16.59], [-6.85, 3.89, 16.59], [0.46, 5.04, 17.45], [-6.71, 2.52, 17.45], [-2.46, 2.08, 18.31], [-5.4, 2.96, 18.31], [-1.01, 5.48, 18.92], [-3.62, 4.6, 18.92], [-3.93, 2.52, 19.78], [-7.86, 5.04, 19.78], [-2.46, 6.39, 20.68], [-2.17, 3.69, 20.69], [-4.98, 3.68, 21.25], [-2.91, 1.37, 21.32], [-3.53, 7.55, 22.1], [-5.12, 5.03, 22.11], [-6.42, 4.61, 22.99], [1.73, 5.47, 23.08], [-2.65, 2.94, 23.67], [-5.28, 2.19, 23.56], [-2.33, 5.1, 24.4], [-4.04, 2.69, 24.47], [-4.0, 4.04, 25.4], [-0.98, 6.44, 25.47], [-7.87, 5.06, 40.84], [-9.05, 7.59, 39.59], [-5.06, 5.03, 39.6], [-4.91, 3.15, 38.9], [-9.2, 9.47, 38.9], [-10.88, 8.77, 37.95], [-1.62, 6.37, 37.95], [-7.06, 6.31, 38.05], [-8.24, 8.85, 37.04], [-4.26, 6.29, 37.05], [-1.96, 1.27, 37.43], [-2.48, 6.93, 36.18], [-10.03, 8.22, 36.17], [-11.78, 7.56, 35.3], [-2.34, 5.06, 35.3], [-7.87, 5.05, 35.35], [-9.06, 7.62, 34.45], [-5.06, 5.0, 34.45], [0.46, 5.05, 34.44], [-4.92, 3.16, 33.55], [-9.2, 9.46, 33.55], [-10.96, 8.78, 32.65], [-1.55, 6.36, 32.65], [-7.06, 6.31, 32.66], [-8.24, 8.84, 31.79], [-4.26, 6.3, 31.79], [-1.98, 1.27, 31.8], [-2.51, 6.95, 30.91], [-9.99, 8.19, 30.91], [-11.77, 7.54, 30.03], [-2.34, 5.06, 30.04], [-7.86, 5.05, 29.68], [-9.12, 7.63, 29.14], [-5.0, 4.98, 29.14], [0.45, 5.05, 29.13], [-4.94, 3.15, 28.2], [-9.17, 9.43, 28.24], [-10.94, 8.83, 27.44], [-1.56, 6.31, 27.43], [-1.85, 1.3, 26.65], [-6.25, 7.58, 40.84], [-10.67, 5.07, 39.59], [-3.45, 7.55, 39.6], [-3.3, 5.67, 38.9], [-10.82, 6.95, 38.9], [-12.5, 6.25, 37.95], [-3.23, 3.85, 37.95], [-8.68, 3.79, 38.05], [-9.86, 6.33, 37.04], [-5.88, 3.76, 37.05], [-0.35, 3.8, 37.43], [-4.1, 4.4, 36.18], [-11.64, 5.7, 36.17], [-13.4, 5.04, 35.3], [-3.95, 2.54, 35.3], [-6.25, 7.57, 35.35], [-10.68, 5.1, 34.45], [-3.44, 7.52, 34.45], [-1.16, 2.53, 34.44], [-3.3, 5.68, 33.55], [-10.82, 6.94, 33.55], [-12.57, 6.26, 32.65], [-3.16, 3.84, 32.65], [-8.68, 3.79, 32.66], [-9.85, 6.32, 31.79], [-5.88, 3.78, 31.79], [-0.35, 3.8, 31.8], [-4.13, 4.43, 30.91], [-11.61, 5.66, 30.91], [-10.16, 10.08, 30.04], [-3.96, 2.55, 30.03], [-6.24, 7.57, 29.65], [-10.73, 5.11, 29.14], [-3.37, 7.51, 29.14], [-1.16, 2.53, 29.22], [-3.32, 5.7, 28.23], [-10.79, 6.94, 28.21], [-12.45, 6.17, 27.31], [-3.27, 3.92, 27.31], [-0.47, 3.75, 26.64]], "relaxed_positions_A": [[-3.67, 6.14, 7.17], [-8.81, 8.98, 7.16], [-10.64, 5.04, 8.2], [-9.02, 7.56, 7.96], [-4.83, 7.28, 8.9], [-7.68, 7.86, 8.92], [-6.54, 5.46, 9.6], [-9.19, 4.63, 9.61], [-6.25, 7.56, 10.43], [-0.0, 0.0, 10.46], [-8.0, 6.4, 11.32], [-7.72, 3.68, 11.31], [-7.27, 8.72, 11.91], [-5.23, 6.41, 11.91], [-9.02, 7.56, 12.78], [-10.64, 5.04, 12.78], [-11.94, 4.6, 13.64], [-3.79, 5.48, 13.64], [-4.94, 8.0, 14.25], [-7.55, 7.12, 14.25], [-13.41, 5.04, 15.11], [-6.25, 7.56, 15.11], [-9.63, 3.89, 15.98], [-6.1, 6.2, 15.98], [-3.33, 6.2, 16.59], [-9.17, 8.93, 16.59], [-5.09, 5.04, 17.45], [-9.02, 7.56, 17.45], [-4.78, 7.12, 18.31], [-7.72, 8.0, 18.31], [-6.56, 5.48, 18.92], [-9.17, 4.6, 18.92], [-6.25, 7.56, 19.78], [-13.41, 5.04, 19.78], [-7.99, 6.41, 20.65], [-7.74, 3.68, 20.65], [-7.23, 8.71, 21.25], [-5.26, 6.41, 21.25], [-8.98, 7.58, 22.09], [-10.61, 5.05, 22.09], [-11.92, 4.65, 22.95], [-3.81, 5.44, 22.95], [-4.89, 7.85, 23.69], [-7.6, 7.27, 23.69], [-7.86, 5.04, 24.38], [-6.25, 7.56, 24.63], [-9.3, 3.95, 25.42], [-6.44, 6.13, 25.42], [-9.22, 6.14, 7.17], [-0.95, 3.94, 7.16], [0.46, 5.04, 8.2], [-1.16, 2.52, 7.96], [-10.37, 7.28, 8.9], [0.18, 2.82, 8.92], [-12.09, 5.46, 9.6], [1.9, 4.63, 9.61], [1.62, 2.52, 10.43], [-2.32, 5.04, 10.46], [-0.14, 1.36, 11.32], [-10.04, 8.72, 11.31], [0.6, 3.68, 11.91], [-10.78, 6.41, 11.91], [-1.16, 2.52, 12.78], [0.46, 5.04, 12.78], [-0.85, 4.6, 13.64], [-9.33, 5.48, 13.64], [-10.49, 8.0, 14.25], [0.31, 2.08, 14.25], [-2.32, 5.04, 15.11], [1.62, 2.52, 15.11], [1.47, 3.89, 15.98], [-11.65, 6.2, 15.98], [-8.88, 6.2, 16.59], [-1.3, 3.89, 16.59], [-10.64, 5.04, 17.45], [-1.16, 2.52, 17.45], [-10.33, 7.12, 18.31], [0.15, 2.96, 18.31], [-12.11, 5.48, 18.92], [1.93, 4.6, 18.92], [1.62, 2.52, 19.78], [-2.32, 5.04, 19.78], [-0.15, 1.36, 20.67], [-10.02, 8.71, 20.63], [0.6, 3.68, 21.3], [-10.74, 6.38, 21.18], [-1.16, 2.52, 22.18], [0.46, 5.04, 22.16], [-0.84, 4.61, 23.05], [-9.3, 5.48, 22.96], [-10.52, 7.88, 23.43], [0.35, 2.14, 23.69], [-10.15, 10.03, 24.43], [-11.65, 7.38, 24.49], [2.28, 3.49, 25.54], [-11.71, 5.99, 25.37], [-1.35, 1.09, 7.17], [-6.5, 3.94, 7.16], [-5.09, 5.04, 8.2], [-3.47, 7.56, 7.96], [-2.51, 2.24, 8.9], [-5.36, 2.82, 8.92], [-0.99, 5.46, 9.6], [-3.65, 4.63, 9.61], [-3.93, 2.52, 10.43], [-7.87, 5.04, 10.46], [-2.45, 6.4, 11.32], [-2.18, 3.68, 11.31], [-4.95, 3.68, 11.91], [-2.91, 1.36, 11.91], [-3.47, 7.56, 12.78], [-5.09, 5.04, 12.78], [-6.39, 4.6, 13.64], [1.76, 5.48, 13.64], [-2.63, 2.96, 14.25], [-5.24, 2.08, 14.25], [-7.86, 5.04, 15.11], [-3.93, 2.52, 15.11], [-4.08, 3.89, 15.98], [-0.55, 6.2, 15.98], [-1.01, 1.15, 16.59], [-6.85, 3.89, 16.59], [0.46, 5.04, 17.45], [-6.71, 2.52, 17.45], [-2.46, 2.08, 18.31], [-5.4, 2.96, 18.31], [-1.01, 5.48, 18.92], [-3.62, 4.6, 18.92], [-3.93, 2.52, 19.78], [-7.86, 5.04, 19.78], [-2.47, 6.41, 20.63], [-2.17, 3.68, 20.67], [-4.99, 3.71, 21.18], [-2.91, 1.37, 21.3], [-3.52, 7.55, 22.09], [-5.12, 5.03, 22.09], [-6.43, 4.6, 22.96], [1.76, 5.47, 23.05], [-2.66, 2.9, 23.69], [-5.21, 2.2, 23.43], [-2.35, 5.1, 24.43], [-4.08, 2.71, 24.49], [-4.01, 4.09, 25.37], [-1.36, 6.59, 25.54], [-7.86, 5.05, 40.88], [-9.05, 7.58, 39.63], [-5.06, 5.02, 39.63], [-4.91, 3.15, 38.94], [-9.2, 9.46, 38.94], [-10.88, 8.76, 37.99], [-1.61, 6.37, 37.99], [-7.06, 6.3, 38.08], [-8.24, 8.85, 37.08], [-4.26, 6.28, 37.08], [-1.96, 1.27, 37.47], [-2.47, 6.92, 36.21], [-10.02, 8.21, 36.21], [-11.78, 7.56, 35.33], [-2.33, 5.05, 35.34], [-7.86, 5.05, 35.39], [-9.06, 7.61, 34.48], [-5.05, 4.99, 34.49], [0.46, 5.04, 34.48], [-4.91, 3.15, 33.59], [-9.2, 9.45, 33.58], [-10.95, 8.78, 32.68], [-1.54, 6.36, 32.69], [-7.06, 6.3, 32.7], [-8.23, 8.84, 31.82], [-4.26, 6.29, 31.82], [-1.97, 1.27, 31.82], [-2.5, 6.94, 30.94], [-10.0, 8.19, 30.94], [-11.76, 7.54, 30.06], [-2.35, 5.06, 30.07], [-7.86, 5.04, 29.81], [-9.11, 7.62, 29.17], [-5.01, 4.98, 29.17], [0.46, 5.04, 29.17], [-4.96, 3.16, 28.24], [-9.15, 9.43, 28.26], [-10.93, 8.84, 27.49], [-1.57, 6.29, 27.49], [-1.89, 1.31, 26.57], [-6.24, 7.57, 40.88], [-10.66, 5.06, 39.63], [-3.44, 7.55, 39.63], [-3.29, 5.67, 38.94], [-10.81, 6.94, 38.94], [-12.49, 6.24, 37.99], [-3.23, 3.85, 37.99], [-8.67, 3.78, 38.08], [-9.86, 6.33, 37.08], [-5.87, 3.76, 37.08], [-0.34, 3.79, 37.47], [-4.09, 4.4, 36.21], [-11.64, 5.69, 36.21], [-13.39, 5.03, 35.33], [-3.95, 2.53, 35.34], [-6.25, 7.57, 35.39], [-10.68, 5.09, 34.48], [-3.43, 7.52, 34.49], [-1.16, 2.52, 34.48], [-3.3, 5.68, 33.59], [-10.81, 6.93, 33.58], [-12.57, 6.25, 32.68], [-3.16, 3.84, 32.69], [-8.67, 3.78, 32.7], [-9.85, 6.32, 31.83], [-5.88, 3.77, 31.83], [-0.35, 3.78, 31.82], [-4.12, 4.42, 30.94], [-11.61, 5.67, 30.94], [-10.15, 10.07, 30.07], [-3.97, 2.55, 30.06], [-6.25, 7.56, 29.81], [-10.72, 5.11, 29.17], [-3.39, 7.5, 29.18], [-1.16, 2.52, 29.15], [-3.34, 5.7, 28.26], [-10.77, 6.93, 28.24], [-12.47, 6.2, 27.36], [-3.26, 3.89, 27.36], [-0.42, 3.74, 26.57]], "largest_force_eV_per_A": 0.056}, "run_times": ["structure search with the learned potential PET-MAD and D3 (224 atoms): 411 s on 16 vCPUs (Intel Xeon).", "r²SCAN+rVV10 potentials and edges of a bulk crystal in our DFT code (12 atoms): 5 s on 16 vCPUs (AMD EPYC).", "HSE06 band edges of a bulk crystal in our DFT code (12 atoms): 9 s on 16 vCPUs (AMD EPYC).", "r²SCAN+rVV10 relaxation of a slab in our DFT code, 3 runs (80 to 224 atoms): 130 to 2,395 s each on 16 vCPUs (Intel Xeon).", "r²SCAN+rVV10 single point of a slab in our DFT code (224 atoms): 173 s on 60 vCPUs (Intel Xeon).", "r²SCAN+rVV10 single point of a slab in our DFT code, 2 runs (80 to 144 atoms): 78 to 132 s each on 16 vCPUs (Intel Xeon)."]}